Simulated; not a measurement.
{"series": "Paramagnetic Ir on a cation's site, where that cation's formal charge and the defect's charge add to +1, with S = 1", "what_changes": "the host or the site, and with them perhaps the atom that holds the spin", "about": "These values are gathered from the members' own records, and the series may have further members that aren't given here. A pair of members is compared in the methods that have both. The methods disagree on it if two put it in opposite orders, each by more than any stated margin, and it's otherwise too close to tell if one is within that margin. Signs are counted likewise. A percentage is null where the mean size is within the margin. Agreement between methods doesn't show that they're right.", "quantities": [{"quantity": "the isotropic hyperfine coupling of ¹⁹³Ir, in MHz", "methods_and_checks": ["These are calculated by DFT in VASP, in HSE06, a dielectric-dependent PBE0, r²SCAN and PBEsol, all at HSE06's static structure, with no spin–orbit coupling. Even in the hybrids, a small isotropic part can be off by tens of per cent or more for that reason, as each record's tests on radicals show. Each cell has one k-point. For the same spin density a coupling goes as 1/S. Against measured couplings, HSE06's median error in size was 7% for nuclei other than transition-metal guests' own, which passed our check, and 39% for those, which missed it: d³ and d⁵ ions were too small, and the d⁷ and d⁸ ions of Co, Ni and Cu too large."], "members": [{"member": "Ir_Al(-2) in wurtzite AlN", "note": "the PAW file's error in its metal's a is large", "HSE06": -45.3, "DD-PBE0": -51.9, "PBEsol": -26.6}, {"member": "Ir_Al(-2) in α-Al₂O₃", "note": "the PAW file's error in its metal's a is large; never the lowest charge", "HSE06": -137.0, "DD-PBE0": -159.0, "PBEsol": -82.0}, {"member": "Ir_Ga(-2) in zinc-blende GaP", "note": "the PAW file's error in its metal's a is large", "HSE06": -31.7, "DD-PBE0": -25.7, "PBEsol": -11.6}, {"member": "Ir_Si(-3) in α-quartz SiO₂", "note": "another state is close; the PAW file's error in its metal's a is large", "HSE06": 91.8, "DD-PBE0": 61.5, "PBEsol": 123.0}], "agreement": {"margin": 1.0, "all methods": {"on_each_member's_sign": {"agree": 4, "disagree": 0}, "on_each_pair's_order": {"agree": 6, "disagree": 0}}, "DD-PBE0 against HSE06": {"on_each_member's_sign": {"agree": 4, "disagree": 0}, "on_each_pair's_order": {"agree": 6, "disagree": 0}, "mean_difference": -13.2, "mean_absolute_difference_as_percent_of_the_mean_size": 21.2, "mean_absolute_difference_in_changes_between_members_as_percent_of_their_mean_size": 17.8}, "PBEsol against HSE06": {"on_each_member's_sign": {"agree": 4, "disagree": 0}, "on_each_pair's_order": {"agree": 6, "disagree": 0}, "mean_difference": 31.2, "mean_absolute_difference_as_percent_of_the_mean_size": 40.9, "mean_absolute_difference_in_changes_between_members_as_percent_of_their_mean_size": 17.1}}}, {"quantity": "the net spin in the space that is nearer to the guest than to any other atom, in electrons", "methods_and_checks": ["These are calculated by DFT in VASP, in HSE06, a dielectric-dependent PBE0, r²SCAN and PBEsol, all at HSE06's static structure, with no spin–orbit coupling. Even in the hybrids, a small isotropic part can be off by tens of per cent or more for that reason, as each record's tests on radicals show. Each cell has one k-point. For the same spin density a coupling goes as 1/S. Against measured couplings, HSE06's median error in size was 7% for nuclei other than transition-metal guests' own, which passed our check, and 39% for those, which missed it: d³ and d⁵ ions were too small, and the d⁷ and d⁸ ions of Co, Ni and Cu too large."], "members": [{"member": "Ir_Al(-2) in wurtzite AlN", "note": "the PAW file's error in its metal's a is large", "HSE06": 1.333, "DD-PBE0": 1.328, "r²SCAN": 1.27, "PBEsol": 1.169}, {"member": "Ir_Al(-2) in α-Al₂O₃", "note": "the PAW file's error in its metal's a is large; never the lowest charge", "HSE06": 1.542, "DD-PBE0": 1.562, "r²SCAN": 1.515, "PBEsol": 1.447}, {"member": "Ir_Ga(-2) in zinc-blende GaP", "note": "the PAW file's error in its metal's a is large", "HSE06": 0.958, "DD-PBE0": 0.866, "r²SCAN": 0.881, "PBEsol": 0.753}, {"member": "Ir_Si(-3) in α-quartz SiO₂", "note": "another state is close; the PAW file's error in its metal's a is large", "HSE06": 1.49, "DD-PBE0": 1.565, "r²SCAN": 1.432, "PBEsol": 1.347}], "agreement": {"margin": 0.02, "all methods": {"on_each_member's_sign": {"agree": 4, "disagree": 0}, "on_each_pair's_order": {"agree": 5, "disagree": 0, "too_close_to_tell": 1}}, "DD-PBE0 against HSE06": {"on_each_member's_sign": {"agree": 4, "disagree": 0}, "on_each_pair's_order": {"agree": 5, "disagree": 0, "too_close_to_tell": 1}, "mean_difference": -0.0005, "mean_absolute_difference_as_percent_of_the_mean_size": 3.6, "mean_absolute_difference_in_changes_between_members_as_percent_of_their_mean_size": 27.6}, "r²SCAN against HSE06": {"on_each_member's_sign": {"agree": 4, "disagree": 0}, "on_each_pair's_order": {"agree": 6, "disagree": 0}, "mean_difference": -0.0563, "mean_absolute_difference_as_percent_of_the_mean_size": 4.2, "mean_absolute_difference_in_changes_between_members_as_percent_of_their_mean_size": 8.1}, "PBEsol against HSE06": {"on_each_member's_sign": {"agree": 4, "disagree": 0}, "on_each_pair's_order": {"agree": 6, "disagree": 0}, "mean_difference": -0.152, "mean_absolute_difference_as_percent_of_the_mean_size": 11.4, "mean_absolute_difference_in_changes_between_members_as_percent_of_their_mean_size": 18.4}}}]}